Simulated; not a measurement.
{"formula": "RbAcMo2O8", "space_group": "P4/nnc", "property": "orbital make-up of the electronic states", "method": {"name": "r²SCAN, with Löwdin's projections of the states", "program": "our DFT code", "known_error": "In our tests on 61 crystals, our DFT code and VASP agreed within 0.05 eV on a centre and 1 point on a share nine times in ten, but another choice of orbitals often changes a share by 10 to 60% of itself, and typically moves a centre by 0.1 eV, or by 0.3 for an early metal's d and 0.7 for a metal's p."}, "notes": ["Our DFT code projects the states on free atoms' orbitals, made orthogonal by Löwdin's method, and our own script averages over energy, so counts and shares are approximate.", "A shell's centre is the mean energy of the middle 80% of its filled states, over all its element's atoms, and its marks are the means around their 10% and 90% points. Its count includes its share of the bonds, so a formally empty shell has one too.", "What a shell has below the lowest energy that is counted, as in the 2s bands of N, O and F, is left out, so its count can be short.", "Energies are from the valence-band top, and states are counted down to −12 eV, or −17 for Rb 4p. A shell may have gaps between its marks, so its centre is a mean and needn't be a level. Weight in a distant band can pull a mark far out, and the centre too.", "The shares of the highest filled and the lowest empty state are means over any states that are degenerate with them. Those within 0.3 eV can differ, since a flatter band nearby can outweigh that state.", "The rest of the states lies in shells that aren't named, such as most elements' outer s, or in no orbital, as between the atoms. Most metals' empty p shells aren't projected on, so their neighbours' counts and shares take in part of that weight.", "The d shell of Ac is wide enough to take in part of the neighbours' states, so its weight in the filled states can be too high.", "The f shell of Ac is empty in the free atom, so its count is mixed in from other states, and its weight in the filled states depends much on the projection.", "These states are calculated without spin–orbit coupling, which would split Rb 4p.", "The remaining notes are on the crystal's structure and ground state.", "In a wide-gap oxide of Ti, V, Nb, Ta, Mo or W, the gap in r²SCAN is typically 0 to 15% below the measured edge of absorption, by our tests."], "structure": {"origin_choice": 2, "cell": {"a": 6.457, "c": 9.887}, "sites": [["Rb", "2a", 0.25, 0.25, 0.25], ["Ac", "2b", 0.25, 0.25, 0.75], ["Mo", "4d", 0.25, 0.75, 0], ["O", "16k", 0.0652, 0.6314, 0.1073]], "relaxed_in": "r²SCAN", "starting_structure": "a guess, made by putting other elements into another crystal's structure, and relaxing or resizing it with learned potentials"}, "values": {"filled_shells": {"Rb 4p": {"electrons_per_atom": 6.0, "centre_eV": -8.44, "lower_mark_eV": -8.5, "upper_mark_eV": -8.4}, "Ac 6d": {"electrons_per_atom": 1.0, "centre_eV": -2.66, "lower_mark_eV": -4.0, "upper_mark_eV": -0.8}, "Ac 5f": {"electrons_per_atom": 0.4, "centre_eV": -1.92, "lower_mark_eV": -3.7, "upper_mark_eV": -0.5}, "Mo 4d": {"electrons_per_atom": 3.4, "centre_eV": -3.46, "lower_mark_eV": -4.0, "upper_mark_eV": -2.8}, "O 2p": {"electrons_per_atom": 4.8, "centre_eV": -1.77, "lower_mark_eV": -3.8, "upper_mark_eV": -0.4}}, "shares_within_0.3_eV_of_the_valence_band_top_percent": {"O 2p": 96, "Mo 4d": 1, "Ac 6d": 1, "Ac 5f": 1, "the rest": 2}, "shares_within_0.3_eV_of_the_conduction_band_bottom_percent": {"Mo 4d": 56, "O 2p": 32, "Ac 6d": 5, "Ac 5f": 1, "the rest": 6}, "shares_of_the_highest_filled_state_percent": {"O 2p": 98, "the rest": 1}, "shares_of_the_lowest_empty_state_percent": {"Mo 4d": 51, "O 2p": 26, "Ac 6d": 13, "Ac 5f": 1, "the rest": 8}}, "ground_state": {"method": "r²SCAN", "program": "our DFT code", "energy_above_hull_meV_per_atom": 0, "magnetic_order": "none"}, "notes_on_the_results": {"notes": ["The highest energy at which Rb 4p holds most of the states is −8.35 eV, and the next band begins 4.05 eV above that.", "The remaining notes are on the crystal's structure and ground state.", "An estimate puts this formula's other structure higher. It rests on a stored DFT result in VASP's r²SCAN, shifted by a fit to the scale of our DFT code's r²SCAN. Only the shift depends on a structure that a learned potential relaxed."]}, "run_times": {"this_property": ["Our DFT code, r²SCAN single point with density of states (24 atoms, 48 k-points, 486-point k-mesh for the density of states): 45 s on 16 vCPUs (Intel Xeon)."]}}